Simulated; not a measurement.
{"material": "I4₁/a SrAu₂O₄(112) on P-4m2 InGaSb₂(100) [zincblende (110)]", "family": "junctions of semiconductors and insulators", "design": {"substrate": "InGaSb2", "film": "SrAu2O4", "fit": 1}, "method": "One abrupt interface between two stoichiometric slabs in vacuum, at 0 K, with the film strained to the substrate. Indices are on the axes of each space group's standard setting. Each crystal was relaxed beforehand in r²SCAN+rVV10 in VASP. The learned potential PET-MAD ranked its faces and endings, and with D3 chose the arrangement, and but for magnetic metals and some other magnets set the film's thinning and inner displacements and each slab's far face, which DFT holds as they are. r²SCAN+rVV10 in our DFT code (PAW, 480 eV, dipole correction) relaxed up to 6 Å on each side of the interface, and the same atoms of each slab alone, for up to three pairs of endings. The values are those of the pair with the highest work of separation less the cost of its two cuts, which is the potential's less what the bare slabs gain in DFT. Band edges are those of the unstrained bulk crystals in HSE06, plus any spin–orbit shift from r²SCAN in VASP, lined up by the atoms' potentials in each slab's middle, and followed to the interface along any field there.", "check_against_measurements": {"summary": "The valence offsets were compared with published measurements on 103 pairs, whatever face was measured, and the conduction offsets on 40, many of them derived from measured gaps. They were 0.91 and 0.93 eV off (root mean square). Half of the valence offsets were within 0.38 eV, but 19 missed by over 1 eV, and the worst by 3.9 eV. Sorted afterwards, those with a face that is said to be made neutral by a partly filled plane, or with a warning of a field, did no better than predicting no change, and those with a gap of over 6 eV were about 1.2 eV off. The work and the dipole are unchecked. About a fifth of the library was added after this comparison: most of its magnets, ordered alloys and semimetals, every crystal of over 24 atoms, and those with Pr, Nd or a noble gas.", "properties": {"valence offset": {"bar": "missed, with a mean error in a change of 0.92 eV, against a bar of 0.35 and 1.76 for predicting no change", "least_change_taken_as_resolved": "0.95 eV"}, "conduction offset": {"bar": "missed, with a mean error in a change of 0.70 eV, against a bar of 0.35 and 1.42 for predicting no change", "least_change_taken_as_resolved": "0.95 eV"}}}, "known_limit": "Our DFT code often warns that a k-mesh, which is shifted off Γ, lacks the crystal's symmetry. For 107 bulk crystals with that warning, the HSE06 gaps were within 0.1 eV of VASP's. Its effect on the slabs is untested.", "warnings": ["Under this face, InGaSb₂'s ordered cell has planes with unlike shares of In and Ga, where a random alloy's are alike. So its bare levels and the values belong to this ordering and ending, and needn't be the alloy's.", "InGaSb₂ is a small ordered cell, which stands for a crystal whose mixed atoms are usually disordered. Its gap and band edges may differ from a random one's by a few tenths of an eV.", "Nothing tests how far the two crystals would react in time, or whether this interface could be grown. Other faces, endings or oxygen contents can give very different values."], "caution": "Some of these results are doubtful; see the notes after them.", "substrate": {"formula": "InGaSb2", "space_group": "P-4m2", "lattice_lengths_A": [4.445, 4.445, 6.388], "face": "(100)", "cells_in_the_ending": 1, "outer_planes_before_relaxing": "GaSb, InSb at 2.2 Å", "on_the_relaxed_bare_face": "each element's outermost atom lies at a depth of 0.0 Å for Sb, 0.9 Å for Ga and 2.4 Å for In", "hse06_gap_eV": 0.11, "r2scan_rvv10_gap_without_spin_orbit_coupling_eV": 0.06, "spin_orbit_coupling_included": true, "bare_ionisation_energy_eV": 4.59, "bare_electron_affinity_eV": 4.47}, "film": {"formula": "SrAu2O4", "space_group": "I4_1/a", "lattice_lengths_A": [6.176, 6.176, 10.201], "face": "(112)", "cells_in_the_ending": 1, "outer_planes_before_relaxing": "AuO, O at 0.5 Å, O at 0.9 Å, Sr₂Au₂O₂ at 1.7 Å (the cut goes through a plane of Au₂O₂, and leaves it partly filled, with AuO)", "on_the_relaxed_bare_face": "each element's outermost atom lies at a depth of 0.0 Å for O, 0.7 Å for Au and 1.9 Å for Sr", "note": "The lattice lengths are the unstrained crystal's, and the bare levels the strained film's.", "hse06_gap_eV": 3.13, "r2scan_rvv10_gap_without_spin_orbit_coupling_eV": 1.93, "spin_orbit_coupling_included": true, "bare_ionisation_energy_eV": 7.79, "bare_electron_affinity_eV": 4.66}, "fit": "1 cell of SrAu₂O₄(112) on 2 of InGaSb₂(100), with [11-1] along [001], in 56.8 Å² and 124 atoms; the film is strained by +1.8% and −4.9% in the plane and +2.1% along its normal", "values": {"valence_offset_eV": -2.33, "conduction_offset_eV": 0.68, "work_of_separation_J_per_m2": 2.47, "shortest_distance_across_A": 1.85, "interface_dipole_eV": 0.87, "alignment": "straddling (type I), with the lower conduction edge in InGaSb₂ and the higher valence edge in InGaSb₂"}, "standard_errors": {"valence_offset_eV": 0.12, "conduction_offset_eV": 0.12, "interface_dipole_eV": 0.12}, "definitions": {"valence_offset_eV": "The film's valence edge less the substrate's.", "conduction_offset_eV": "The film's conduction edge less the substrate's.", "work_of_separation_J_per_m2": "The energy to part the interface into two relaxed slabs, with the film still strained.", "shortest_distance_across_A": "The shortest distance between an atom of the substrate and one of the film.", "interface_dipole_eV": "How far joining raises the film's levels against the substrate's, from where a common vacuum level puts them.", "standard_errors": "Rough allowances for tied endings, a field in a slab, charge in r²SCAN's bands or a semimetal's gap on the k-mesh. They aren't statistical, and leave out the method's own error."}, "search": ["the learned potential PET-MAD, with D3's dispersion, relaxed 32 placings of 2 pairs of endings, and has a work of separation of 2.25 J/m² for this one", "InGaSb₂ ends, before relaxing and in one cell of its face, in GaSb, InSb at 2.2 Å", "SrAu₂O₄ ends, before relaxing and in one cell of its face, in AuO, O at 0.5 Å, O at 0.9 Å, Sr₂Au₂O₂ at 1.7 Å (the cut goes through a plane of Au₂O₂, and leaves it partly filled, with AuO)", "InGaSb₂'s indices are on its ordered cell's axes, and its (100) is the (110) face of its parent zincblende"], "other_endings": ["in the same DFT with InGaSb₂ ending in InSb, GaSb at 2.2 Å, which ranks 0.43 J/m² behind: valence offset −1.75 eV, conduction offset +1.26 eV, dipole +1.59 eV and work of separation 2.04 J/m², with a bare ionisation energy of 4.44 eV for InGaSb₂ and O–Sb nearest across (its joined cell's furthest atom, of In, moved 1.59 Å; less sure, for a field in a slab, next to no gap in the joined cell, states deep in a bare slab's gap, a rearranged joined cell and a rearranged bare slab)"], "bonding": "shortest distance across 1.85 Å (O–Ga, the film's atom first); contacts within 1.17 times their covalent radii and 0.7 Å of both atoms' shortest: O–Ga 7.0 per nm² at 1.85–2.11 Å, O–Sb 1.8 per nm² at 2.06 Å, Au–In 1.8 per nm² at 2.60 Å, Au–Sb 1.8 per nm² at 2.61 Å", "structure": {"cell_A": [[0.0, 6.388, 0.0], [-8.889, 0.0, 0.0], [0.0, 0.0, 56.0]], "symbols": "In Sb Ga Sb In Sb Ga Sb In Sb Ga Sb In Sb Ga Sb In Sb Ga Sb In Sb Ga Sb In Sb Ga Sb In Sb Ga Sb In Sb Ga Sb In Sb Ga Sb Au O O O O Sr Sr Au Au O O O O Au Au O O O O Sr Sr Au Au O O O O Au Au O O O O Sr Sr Au Au O O O O Au Au O O O O Sr Sr Au Au O O O O Au Au O O O O Sr Sr Au Au O O O O Au Au O O O O Sr Sr Au Au O O O O Au", "substrate_atoms": 40, "positions_from_the_learned_potential_A": [[-4.45, 5.94, 8.08], [-2.23, 4.46, 7.33], [-2.22, 3.25, 9.71], [-4.44, 1.75, 9.77], [-4.44, 0.0, 11.99], [-2.22, 4.68, 11.99], [-2.22, 3.19, 14.21], [-4.44, 1.71, 14.21], [-4.44, 0.0, 16.43], [-2.22, 4.68, 16.43], [-2.22, 3.19, 18.66], [-4.44, 1.71, 18.66], [-4.44, 0.0, 20.88], [-2.22, 4.68, 20.88], [-2.26, 3.24, 23.09], [-4.42, 1.66, 23.18], [-4.37, 0.01, 25.56], [-2.19, 4.59, 25.35], [-3.23, 3.06, 28.62], [-5.31, 1.89, 27.56], [-0.01, 5.94, 8.08], [-6.67, 4.46, 7.33], [-6.66, 3.25, 9.71], [-8.89, 1.75, 9.77], [0.0, 0.0, 11.99], [-6.67, 4.68, 11.99], [-6.67, 3.19, 14.21], [0.0, 1.71, 14.21], [0.0, 0.0, 16.43], [-6.67, 4.68, 16.43], [-6.67, 3.19, 18.66], [0.0, 1.71, 18.66], [0.0, 0.0, 20.88], [-6.67, 4.68, 20.88], [-6.67, 3.11, 23.04], [-0.05, 1.7, 23.13], [-0.04, 6.36, 25.42], [-6.65, 4.82, 25.04], [-7.4, 3.5, 27.17], [-0.9, 2.31, 27.0], [-3.62, 0.14, 48.3], [-5.2, 5.44, 48.67], [-8.87, 4.66, 48.04], [-2.57, 3.27, 47.86], [-4.78, 0.98, 46.94], [-7.28, 0.13, 47.22], [-4.98, 3.53, 47.09], [-1.72, 1.67, 47.07], [-1.64, 4.86, 47.09], [-7.4, 2.61, 46.86], [-0.81, 0.07, 46.25], [-3.3, 5.02, 45.86], [-6.49, 4.73, 45.43], [-8.16, 3.61, 45.36], [-3.83, 0.48, 45.26], [-0.97, 2.61, 45.3], [-4.32, 2.32, 44.74], [-6.84, 0.75, 44.48], [-0.1, 4.59, 43.76], [-2.62, 3.91, 43.7], [-0.39, 0.72, 43.73], [-6.0, 5.54, 43.66], [-5.98, 2.35, 43.65], [-2.93, 0.05, 43.54], [-5.12, 3.94, 42.83], [-7.62, 2.37, 42.51], [-2.02, 2.01, 42.04], [-3.76, 1.0, 41.97], [-8.2, 4.19, 41.97], [-5.49, 6.38, 41.9], [-8.78, 6.02, 41.42], [-2.39, 4.44, 41.11], [-4.57, 1.92, 40.37], [-7.11, 1.23, 40.27], [-4.85, 4.45, 40.28], [-1.54, 2.84, 40.27], [-1.54, 6.04, 40.27], [-7.39, 3.76, 40.18], [-0.68, 1.24, 39.44], [-3.18, 6.05, 39.13], [-6.47, 5.7, 38.65], [-8.2, 4.68, 38.58], [-3.76, 1.49, 38.58], [-1.05, 3.67, 38.52], [-4.33, 3.31, 38.04], [-6.84, 1.74, 37.72], [-0.12, 5.6, 36.99], [-2.66, 4.92, 36.88], [-0.41, 1.75, 36.9], [-5.98, 0.14, 36.89], [-5.98, 3.33, 36.89], [-2.95, 1.06, 36.8], [-5.12, 4.93, 36.06], [-7.62, 3.35, 35.74], [-2.02, 3.0, 35.26], [-3.76, 1.98, 35.2], [-8.2, 5.18, 35.2], [-5.49, 0.97, 35.13], [-8.78, 0.61, 34.65], [-2.39, 5.43, 34.34], [-4.57, 2.92, 33.6], [-7.08, 2.21, 33.49], [-4.87, 5.44, 33.51], [-1.51, 3.85, 33.53], [-1.53, 0.65, 33.53], [-7.39, 4.75, 33.4], [-0.65, 2.25, 32.71], [-3.21, 0.68, 32.43], [-6.42, 0.33, 31.88], [-8.15, 5.74, 31.8], [-3.73, 2.49, 31.83], [-1.01, 4.73, 31.79], [-4.28, 4.3, 31.2], [-6.76, 2.75, 30.8], [-0.06, 0.37, 30.26], [-2.56, 6.0, 30.23], [-0.32, 2.89, 30.28], [-5.93, 1.1, 29.97], [-5.88, 4.34, 29.98], [-2.78, 2.07, 30.11], [-4.97, 5.92, 29.19], [-7.51, 4.45, 28.75], [-1.96, 4.3, 28.58], [-8.59, 0.15, 28.15]], "relaxed_positions_A": [[-4.45, 5.94, 8.08], [-2.23, 4.46, 7.33], [-2.22, 3.25, 9.71], [-4.44, 1.75, 9.77], [-4.44, 0.0, 11.99], [-2.22, 4.68, 11.99], [-2.22, 3.19, 14.21], [-4.44, 1.71, 14.21], [-4.44, 0.0, 16.43], [-2.22, 4.68, 16.43], [-2.22, 3.19, 18.66], [-4.44, 1.71, 18.66], [-4.44, 0.0, 20.88], [-2.22, 4.68, 20.88], [-2.26, 3.23, 23.06], [-4.41, 1.65, 23.21], [-4.46, 0.04, 25.63], [-2.09, 5.0, 25.04], [-3.55, 3.07, 28.97], [-5.44, 1.92, 27.56], [-0.01, 5.94, 8.08], [-6.67, 4.46, 7.33], [-6.66, 3.25, 9.71], [-8.89, 1.75, 9.77], [0.0, 0.0, 11.99], [-6.67, 4.68, 11.99], [-6.67, 3.19, 14.21], [0.0, 1.71, 14.21], [0.0, 0.0, 16.43], [-6.67, 4.68, 16.43], [-6.67, 3.19, 18.66], [0.0, 1.71, 18.66], [0.0, 0.0, 20.88], [-6.67, 4.68, 20.88], [-6.61, 3.14, 23.02], [-0.0, 1.77, 23.17], [0.15, 6.65, 25.57], [-6.67, 4.83, 25.03], [-7.57, 3.62, 27.19], [-1.32, 2.97, 26.87], [-3.59, -0.02, 48.26], [-5.18, 5.28, 48.63], [-8.84, 4.5, 48.0], [-2.54, 3.11, 47.81], [-4.76, 0.82, 46.9], [-7.25, -0.03, 47.17], [-4.96, 3.37, 47.05], [-1.69, 1.51, 47.03], [-1.62, 4.7, 47.05], [-7.38, 2.45, 46.82], [-0.78, -0.09, 46.21], [-3.27, 4.86, 45.81], [-6.46, 4.57, 45.38], [-8.14, 3.45, 45.32], [-3.8, 0.32, 45.22], [-0.95, 2.45, 45.26], [-4.3, 2.16, 44.69], [-6.81, 0.59, 44.44], [-0.07, 4.43, 43.72], [-2.59, 3.75, 43.66], [-0.37, 0.56, 43.68], [-5.97, 5.38, 43.62], [-5.96, 2.19, 43.6], [-2.91, -0.11, 43.49], [-5.1, 3.78, 42.78], [-7.6, 2.21, 42.47], [-1.99, 1.85, 41.99], [-3.73, 0.84, 41.93], [-8.18, 4.03, 41.93], [-5.47, 6.21, 41.86], [-8.75, 5.86, 41.38], [-2.37, 4.28, 41.07], [-4.54, 1.76, 40.33], [-7.08, 1.07, 40.23], [-4.83, 4.29, 40.24], [-1.51, 2.68, 40.23], [-1.51, 5.88, 40.23], [-7.37, 3.6, 40.14], [-0.65, 1.08, 39.4], [-3.15, 5.89, 39.08], [-6.44, 5.54, 38.61], [-8.18, 4.52, 38.54], [-3.73, 1.33, 38.54], [-1.02, 3.51, 38.47], [-4.31, 3.15, 37.99], [-6.81, 1.58, 37.68], [-0.09, 5.44, 36.94], [-2.64, 4.76, 36.84], [-0.38, 1.59, 36.85], [-5.96, -0.02, 36.85], [-5.95, 3.17, 36.85], [-2.92, 0.9, 36.75], [-5.1, 4.77, 36.01], [-7.6, 3.19, 35.7], [-1.99, 2.84, 35.22], [-3.73, 1.82, 35.16], [-8.18, 5.02, 35.16], [-5.47, 0.81, 35.09], [-8.75, 0.45, 34.61], [-2.37, 5.27, 34.3], [-4.53, 2.75, 33.52], [-7.04, 2.04, 33.46], [-4.87, 5.27, 33.5], [-1.5, 3.69, 33.49], [-1.5, 0.48, 33.5], [-7.37, 4.57, 33.36], [-0.64, 2.08, 32.69], [-3.19, 0.46, 32.42], [-6.38, 0.13, 31.85], [-8.13, 5.58, 31.79], [-3.68, 2.25, 31.78], [-1.0, 4.57, 31.75], [-4.09, 3.98, 30.8], [-6.74, 2.58, 30.84], [-0.05, 0.26, 30.29], [-2.44, 5.87, 30.17], [-0.28, 2.69, 30.29], [-5.95, 0.95, 29.92], [-5.95, 4.2, 29.96], [-2.73, 1.84, 30.07], [-5.03, 5.75, 29.11], [-7.64, 4.3, 28.9], [-2.0, 4.0, 28.52], [-8.56, 0.3, 28.17]], "largest_force_eV_per_A": 0.025}, "notes_on_the_results": {"warnings": ["r²SCAN inverts InGaSb₂'s bands, at least with spin–orbit coupling, so its shifts are those of its p and s levels at Γ, which were told apart once beforehand. Its edges are less sure for that.", "The slab of SrAu₂O₄ carries a field, by which its levels are put 0.79 eV lower at the interface than in its middle. The values are less sure for that.", "Alone, the slab of SrAu₂O₄ has states deep in its gap, as a face that isn't fully reconstructed does. Its bare levels, the dipole and the work may therefore be far from a real surface's, and so may the line-up where the crystals hardly bond.", "The joined cell has next to no gap in r²SCAN, so the offsets depend on how the states there are filled.", "The joined cell has rearranged, moving an atom of Ga in InGaSb₂ by 2.0 Å, and another search could end elsewhere.", "The crystals have begun to react or mix, and the values include that. These atoms have lost at least half of their shortest bonds to their own crystal, and are bonded to the other: 1 O of SrAu₂O₄ (from Au to Ga) and 1 Au of SrAu₂O₄ (from O to In).", "Alone, the slab of SrAu₂O₄ has rearranged, moving an atom of O by 1.4 Å. Its bare levels are that slab's, and the work is measured against it."]}, "run_times": ["structure search with the learned potential PET-MAD and D3 (124 atoms): 309 s on 16 vCPUs (AMD EPYC).", "r²SCAN+rVV10 potentials and edges of a bulk crystal in our DFT code, 2 runs (4 to 14 atoms): 4 to 7 s each on 16 vCPUs (AMD EPYC).", "HSE06 band edges of a bulk crystal in our DFT code, 2 runs (4 to 14 atoms): 6 to 14 s each on 16 vCPUs (AMD EPYC).", "r²SCAN+rVV10 relaxation of a slab in our DFT code, 5 runs (40 to 124 atoms): 38 to 770 s each on 16 vCPUs (AMD EPYC, Intel Xeon).", "r²SCAN+rVV10 single point of a slab in our DFT code, 5 runs (40 to 124 atoms): 41 to 459 s each on 16 vCPUs (Intel Xeon)."]}